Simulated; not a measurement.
{"series": "Pairs of a vacancy of Ga with a defect on a site of Ga in wurtzite GaN, at the charge -1", "what_changes": "the partner", "about": "These values are gathered from the members' own records, and the series may have further members that aren't given here. A pair of members is compared in the methods that have both. The methods disagree on it if two put it in opposite orders, each by more than any stated margin, and it's otherwise too close to tell if one is within that margin. Signs are counted likewise. A percentage is null where the mean size is within the margin. Agreement between methods doesn't show that they're right.", "quantities": [{"quantity": "the relaxation volume with the Fermi level tied to the valence band's edge, in Å³", "methods_and_checks": ["Plane-wave PAW DFT, from supercells' stresses, with each method on its own lattice. Against measurements, and as a share of their mean size, HSE06 missed the volumes of 12 dopants in Si, Ge, GaAs and diamond by 20% on average, the pressure shifts of 16 levels in Si, Ge, GaAs and InP by 19%, and the traceless dipoles of 6 defects in Si and diamond by 26%, with every clear sign right. Most of those levels' shifts are largely the band's own. No other host was checked, and so no oxide or nitride."], "members": [{"member": "B on a site of Ga", "HSE06": -9.8, "DD-r²SCAN": -9.6, "r²SCAN": -10.7}, {"member": "Be on a site of Ga", "HSE06": -3.3, "DD-r²SCAN": -3.2, "r²SCAN": -4.4}, {"member": "Fe on a site of Ga", "HSE06": 3.7, "DD-r²SCAN": 3.6, "r²SCAN": 1.9}, {"member": "Ge on a site of Ga", "HSE06": 1.5, "DD-r²SCAN": 1.2, "r²SCAN": 0.7}, {"member": "Mn on a site of Ga", "HSE06": 2.6, "DD-r²SCAN": 2.6, "r²SCAN": 1.6}, {"member": "Sc on a site of Ga", "HSE06": 8.5, "DD-r²SCAN": 8.2, "r²SCAN": 7.3}, {"member": "Si on a site of Ga", "HSE06": -2.6, "DD-r²SCAN": -2.7, "r²SCAN": -3.5}, {"member": "Sn on a site of Ga", "HSE06": 8.4, "DD-r²SCAN": 8.0, "r²SCAN": 7.7}], "agreement": {"margin": 0.7, "all methods": {"on_each_member's_sign": {"agree": 7, "disagree": 0, "too_close_to_tell": 1}, "on_each_pair's_order": {"agree": 25, "disagree": 0, "too_close_to_tell": 3}}, "DD-r²SCAN against HSE06": {"on_each_member's_sign": {"agree": 8, "disagree": 0}, "on_each_pair's_order": {"agree": 26, "disagree": 0, "too_close_to_tell": 2}, "mean_difference": -0.113, "mean_absolute_difference_as_percent_of_the_mean_size": 3.7, "mean_absolute_difference_in_changes_between_members_as_percent_of_their_mean_size": 3.4}, "r²SCAN against HSE06": {"on_each_member's_sign": {"agree": 7, "disagree": 0, "too_close_to_tell": 1}, "on_each_pair's_order": {"agree": 25, "disagree": 0, "too_close_to_tell": 3}, "mean_difference": -1.05, "mean_absolute_difference_as_percent_of_the_mean_size": 20.8, "mean_absolute_difference_in_changes_between_members_as_percent_of_their_mean_size": 5.0}}}]}